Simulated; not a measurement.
{"formula": "Sr5Ti2N6", "space_group": "P-1", "property": "orbital make-up of the electronic states", "method": {"name": "r²SCAN, with Löwdin's projections of the states", "program": "our DFT code", "known_error": "In our tests on 61 crystals, our DFT code and VASP agreed within 0.05 eV on a centre and 1 point on a share nine times in ten, but another choice of orbitals often changes a share by 10 to 60% of itself, and typically moves a centre by 0.1 eV, or by 0.3 for an early metal's d and 0.7 for a metal's p."}, "notes": ["Our DFT code projects the states on free atoms' orbitals, made orthogonal by Löwdin's method, and our own script averages over energy, so counts and shares are approximate.", "A shell's centre is the mean energy of the middle 80% of its filled states, over all its element's atoms, and its marks are the means around their 10% and 90% points. Its count includes its share of the bonds, so a formally empty shell has one too.", "What a shell has below the lowest energy that is counted, as in the 2s bands of N, O and F, is left out, so its count can be short.", "Energies are from the valence-band top, and states are counted down to −12 eV. A shell may have gaps between its marks, so its centre is a mean and needn't be a level. Weight in a distant band can pull a mark far out, and the centre too.", "The shares of the highest filled and the lowest empty state are means over any states that are degenerate with them. Those within 0.3 eV can differ, since a flatter band nearby can outweigh that state.", "The empty d shell of Sr is projected on for the shares, and not for the counts.", "The d shell of Sr is wide enough to take in part of the neighbours' states, so its weight in the filled states can be too high.", "The remaining notes are on the crystal's structure and ground state.", "The gap in r²SCAN is typically 20 to 30% too narrow, by our tests."], "caution": "Some of these results are doubtful; see the notes after them.", "values": {"filled_shells": {"Ti 3d": {"electrons_per_atom": 2.5, "centre_eV": -1.91, "lower_mark_eV": -4.1, "upper_mark_eV": -1.0}, "N 2p": {"electrons_per_atom": 4.5, "centre_eV": -1.42, "lower_mark_eV": -2.5, "upper_mark_eV": -0.4}}, "shares_within_0.3_eV_of_the_valence_band_top_percent": {"N 2p": 83, "Sr 4d": 11, "Ti 3d": 3, "the rest": 3}, "shares_within_0.3_eV_of_the_conduction_band_bottom_percent": {"Sr 4d": 32, "Ti 3d": 7, "N 2p": 7, "the rest": 54}, "shares_of_the_highest_filled_state_percent": {"N 2p": 87, "Sr 4d": 9, "Ti 3d": 2, "the rest": 2}, "shares_of_the_lowest_empty_state_percent": {"Sr 4d": 27, "N 2p": 5, "Ti 3d": 5, "the rest": 63}}, "structure": {"cell": {"a": 6.194, "b": 9.22, "c": 9.28, "alpha": 106.29, "beta": 103.01, "gamma": 107.67}, "sites": [["Sr", "2i", 0.0352, 0.2096, 0.0392], ["Sr", "2i", 0.1429, 0.3536, 0.4402], ["Sr", "2i", 0.1862, 0.9339, 0.3969], ["Sr", "2i", 0.1872, 0.4922, 0.8554], ["Sr", "2i", 0.4422, 0.0901, 0.871], ["Ti", "2i", 0.4226, 0.6497, 0.3034], ["Ti", "2i", 0.4582, 0.7422, 0.7044], ["N", "2i", 0.2209, 0.6713, 0.136], ["N", "2i", 0.2396, 0.7654, 0.8127], ["N", "2i", 0.2565, 0.0637, 0.1928], ["N", "2i", 0.2587, 0.1912, 0.65], ["N", "2i", 0.2822, 0.6835, 0.4763], ["N", "2i", 0.4503, 0.4344, 0.262]], "relaxed_in": "r²SCAN", "starting_structure": "a guess, made by putting other elements into another crystal's structure, and relaxing or resizing it with learned potentials"}, "ground_state": {"method": "r²SCAN", "program": "our DFT code", "energy_above_hull_meV_per_atom": 0, "magnetic_order": "none"}, "notes_on_the_results": {"notes": ["The rest of the states lies in shells that aren't named, such as most elements' outer s, or in no orbital, as between the atoms. At the conduction-band bottom it is so large that the named shells are a poor description. Most metals' empty p shells aren't projected on, so their neighbours' counts and shares take in part of that weight.", "The remaining notes are on the crystal's structure and ground state.", "Learned potentials relaxed some other structures of this formula and put them higher, and DFT didn't calculate them, so one may still be lower."]}, "run_times": {"this_property": ["Our DFT code, r²SCAN single point with density of states, 2 runs (26 atoms, 45 k-points, 490-point k-mesh for the density of states): 1.8 to 2.0 min each on 16 vCPUs (AMD EPYC).", "Of these, the runs added for the analysis of the shells (methods run: r²SCAN) used 31 vCPU-minutes.", "Of these, the runs added for the analysis of the band edges (methods run: r²SCAN) used 28 vCPU-minutes.", "A calculation may also rest on runs that weren't added for it."]}}